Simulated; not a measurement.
{"material": "P-3m1 Ni₂In₃(0001) on Pnma Sb₂S₃(100)", "family": "metals on semiconductors and insulators", "design": {"substrate": "Sb2S3", "film": "Ni2In3", "fit": 1}, "method": "One abrupt interface between two stoichiometric slabs in vacuum, at 0 K, with the film strained to the substrate. Indices are on the axes of each space group's standard setting. Each crystal was relaxed beforehand in r²SCAN+rVV10 in VASP. The learned potential PET-MAD ranked its faces and endings, and with D3 chose the arrangement, and but for magnetic metals and some other magnets set the film's thinning and inner displacements and each slab's far face, which DFT holds as they are. r²SCAN+rVV10 in our DFT code (PAW, 480 eV, dipole correction) relaxed up to 6 Å on each side of the interface, and the same atoms of each slab alone, for up to three pairs of endings. The values are those of the pair with the highest work of separation less the cost of its two cuts, which is the potential's less what the bare slabs gain in DFT. Band edges are those of the unstrained bulk crystals in HSE06, plus any spin–orbit shift from r²SCAN in VASP, lined up by the atoms' potentials in each slab's middle, and followed to the interface along any field there.", "check_against_measurements": {"summary": "The barriers were compared with published measurements on 249 pairs, whatever face was measured and with a pair's two barriers related by its measured gap, and were 0.45 eV off for electrons and 0.53 for holes (root mean square), with the largest misses on wide gaps. Their differences between two substrates under one metal beat predicting none, though for electrons only narrowly without the gaps of over 5 eV, but those between two metals on one substrate didn't: they were 0.44 eV off against 0.38, though 70% of those measured at 0.2 eV or more had the right sign. The works were compared with those of 62 pairs, mostly from liquid drops on ceramics or glass and then raised by 28% (the median by which the solid metals' calculated surface energies exceed their liquids' measured surface tensions), and were 0.76 J/m² too high on average, most of all on nitrides, SiC and diamond, and their differences were worse than predicting none (1.04 against 0.54 J/m²). The dipole is unchecked. Where two metals' barriers were calculated to differ by 0.65 eV or more, the measured difference was typically a third of that, so a ranking of metals is the calculation's, and may not hold in real contacts. The 25 electron barriers that were calculated at 0.6 eV or less, with 1.5 eV or more for holes, were 0.5 eV too low on average. About a fifth of the library was added after this comparison: most of its magnets, ordered alloys and semimetals, every crystal of over 24 atoms, and those with Pr, Nd or a noble gas. Eleven electron barriers with those metals, seven of them Cr's, were then 0.77 eV off, or 0.43 without Cr on BN, which was 2.2 eV too low. Three more were stopped unfinished.", "properties": {"electron barrier": {"bar": "missed, with an error in a change of substrate of 0.63 eV, against a bar of 0.40 and 1.31 for predicting no change", "least_change_taken_as_resolved": "0.65 eV"}, "hole barrier": {"bar": "missed, with an error in a change of substrate of 0.80 eV, against a bar of 0.40 and 1.71 for predicting no change", "least_change_taken_as_resolved": "0.8 eV"}}, "failed": {"a barrier's change between two metals on one substrate": "an error of 0.44 eV, against a bar of 0.40 and 0.38 for predicting no change", "work of separation": "an error in a change of 1.04 J/m², against a bar of 0.45 and 0.54 for predicting no change"}}, "known_limit": "Against measurements of liquid metals on crystals with a gap, this method's works of separation did worse than predicting no change. They are those of ideal, clean faces, and can be many times the measured ones, above all on diamond, SiC and nitrides.", "warnings": ["Nothing tests how far the two crystals would react in time, or whether this interface could be grown. Other faces, endings or oxygen contents can give very different values."], "caution": "Some of these results are doubtful; see the notes after them.", "substrate": {"formula": "Sb2S3", "space_group": "Pnma", "lattice_lengths_A": [11.443, 3.839, 11.22], "face": "(100)", "cells_in_the_ending": 1, "outer_planes_before_relaxing": "S, SbS at 0.8 Å, SbS at 1.9 Å, SbS at 2.8 Å", "on_the_relaxed_bare_face": "each element's outermost atom lies at a depth of 0.0 Å for S and 0.7 Å for Sb", "hse06_gap_eV": 1.78, "r2scan_rvv10_gap_without_spin_orbit_coupling_eV": 1.47, "spin_orbit_coupling_included": true, "bare_ionisation_energy_eV": 5.78, "bare_electron_affinity_eV": 4.0}, "film": {"formula": "Ni2In3", "space_group": "P-3m1", "lattice_lengths_A": [4.377, 4.377, 5.264], "face": "(0001)", "cells_in_the_ending": 1, "outer_planes_before_relaxing": "In, Ni at 1.1 Å, In at 1.9 Å, Ni at 2.6 Å", "on_the_relaxed_bare_face": "each element's outermost atom lies at a depth of 0.0 Å for In and 1.1 Å for Ni", "note": "The lattice lengths are the unstrained crystal's, and the bare levels the strained film's.", "bare_work_function_eV": 4.34}, "fit": "5 cells of Ni₂In₃(0001) on 2 of Sb₂S₃(100), with [1-100] along [010], in 86.1 Å² and 155 atoms; the film is strained by +2.5% and +1.3% in the plane and −0.7% along its normal", "values": {"electron_barrier_eV": 0.59, "hole_barrier_eV": 1.19, "work_of_separation_J_per_m2": 0.95, "shortest_distance_across_A": 2.26, "interface_dipole_eV": -0.25}, "standard_errors": {}, "definitions": {"electron_barrier_eV": "The substrate's conduction edge less the Fermi level.", "hole_barrier_eV": "The Fermi level less the substrate's valence edge.", "work_of_separation_J_per_m2": "The energy to part the interface into two relaxed slabs, with the film still strained.", "shortest_distance_across_A": "The shortest distance between an atom of the substrate and one of the film.", "interface_dipole_eV": "How far joining raises the film's levels against the substrate's, from where a common vacuum level puts them."}, "search": ["the learned potential PET-MAD, with D3's dispersion, relaxed 32 placings, and has a work of separation of 0.99 J/m² for this one", "Sb₂S₃ ends, before relaxing and in one cell of its face, in S, SbS at 0.8 Å, SbS at 1.9 Å, SbS at 2.8 Å", "Ni₂In₃ ends, before relaxing and in one cell of its face, in In, Ni at 1.1 Å, In at 1.9 Å, Ni at 2.6 Å"], "other_endings": [], "bonding": "shortest distance across 2.26 Å (Ni–S, the film's atom first); contacts within 1.17 times their covalent radii and 0.7 Å of both atoms' shortest: Ni–S 2.3 per nm² at 2.26–2.28 Å, In–S 8.1 per nm² at 2.51–2.87 Å, Ni–Sb 1.2 per nm² at 2.53 Å, In–Sb 4.6 per nm² at 2.79–3.07 Å", "structure": {"cell_A": [[-7.678, 0.0, 0.0], [-3.839, -11.22, 0.0], [0.0, 0.0, 51.2]], "symbols": "S Sb S S Sb Sb S S Sb S S Sb S S Sb Sb S S Sb S S Sb S S Sb Sb S S Sb S S Sb S S Sb Sb S S Sb S S Sb S S Sb Sb S S Sb S S Sb S S Sb Sb S S Sb S S Sb S S Sb Sb S S Sb S S Sb S S Sb Sb S S Sb S In Ni In Ni In In Ni In Ni In In Ni In Ni In In Ni In Ni In In Ni In Ni In In Ni In Ni In In Ni In Ni In In Ni In Ni In In Ni In Ni In In Ni In Ni In In Ni In Ni In In Ni In Ni In In Ni In Ni In In Ni In Ni In In Ni In Ni In", "substrate_atoms": 80, "positions_from_the_learned_potential_A": [[-6.73, -9.14, 6.78], [-4.81, -10.79, 7.47], [-4.81, -6.27, 7.52], [-6.72, -1.45, 8.6], [-6.73, -7.39, 8.71], [-4.8, -3.62, 9.46], [-4.8, -9.91, 9.74], [-6.72, -4.97, 10.5], [-6.73, -0.42, 10.84], [-4.8, -2.2, 11.51], [-6.72, -7.75, 12.51], [-4.8, -6.0, 13.17], [-4.8, -10.54, 13.44], [-6.72, -4.24, 14.29], [-6.72, -9.27, 14.53], [-4.8, -1.95, 15.19], [-4.8, -6.98, 15.43], [-6.72, -0.68, 16.28], [-6.72, -5.22, 16.55], [-4.8, -3.47, 17.21], [-6.72, -9.08, 18.24], [-4.8, -10.83, 18.89], [-4.8, -6.29, 19.16], [-6.72, -1.37, 20.01], [-6.72, -7.56, 20.25], [-4.8, -3.66, 20.91], [-4.8, -9.85, 21.15], [-6.72, -4.93, 22.0], [-6.72, -0.39, 22.27], [-4.8, -2.14, 22.93], [-6.78, -7.85, 23.84], [-4.77, -5.37, 24.74], [-4.75, -10.6, 24.98], [-6.65, -4.12, 25.95], [-6.82, -9.06, 26.0], [-4.66, -2.42, 26.84], [-4.87, -7.0, 26.6], [-6.85, -0.82, 28.05], [-6.74, -5.81, 28.02], [-4.86, -3.55, 29.22], [-10.57, -9.14, 6.78], [-8.65, -10.79, 7.47], [-8.65, -6.27, 7.52], [-2.88, -1.45, 8.6], [-2.89, -7.39, 8.71], [-8.64, -3.62, 9.46], [-8.64, -9.91, 9.74], [-2.88, -4.97, 10.5], [-2.89, -0.42, 10.84], [-0.97, -2.2, 11.51], [-2.88, -7.75, 12.51], [-8.64, -6.0, 13.17], [-8.64, -10.54, 13.44], [-2.88, -4.24, 14.29], [-10.56, -9.27, 14.53], [-0.96, -1.95, 15.19], [-8.64, -6.98, 15.43], [-2.88, -0.68, 16.28], [-2.88, -5.22, 16.55], [-8.64, -3.47, 17.21], [-10.56, -9.08, 18.24], [-8.64, -10.83, 18.89], [-8.64, -6.29, 19.16], [-2.88, -1.37, 20.01], [-2.88, -7.56, 20.25], [-8.64, -3.66, 20.91], [-8.64, -9.85, 21.15], [-2.88, -4.93, 22.0], [-2.88, -0.39, 22.27], [-0.96, -2.14, 22.93], [-2.86, -7.78, 23.94], [-8.61, -6.25, 24.4], [-8.65, -10.64, 25.1], [-3.0, -4.09, 25.99], [-10.49, -9.24, 25.98], [-0.91, -1.5, 26.45], [-8.6, -7.08, 26.81], [-2.81, -0.72, 27.86], [-4.19, -8.07, 29.23], [-8.65, -4.47, 29.29], [-0.52, -0.79, 44.42], [-6.91, -3.03, 43.34], [-5.64, -0.79, 42.65], [-0.53, -0.79, 41.8], [-6.93, -3.03, 40.76], [-0.52, -0.79, 39.23], [-6.91, -3.03, 38.11], [-5.64, -0.79, 37.38], [-0.52, -0.79, 36.65], [-6.92, -3.03, 35.53], [-0.51, -0.78, 34.1], [-6.93, -3.0, 32.83], [-5.55, -0.85, 32.31], [-0.47, -0.76, 31.62], [-7.14, -2.54, 30.14], [-4.35, -3.03, 44.42], [-3.07, -5.28, 43.34], [-1.8, -3.03, 42.65], [-4.37, -3.04, 41.8], [-3.09, -5.28, 40.76], [-4.35, -3.03, 39.23], [-3.07, -5.28, 38.11], [-1.8, -3.03, 37.38], [-4.36, -3.03, 36.65], [-3.08, -5.28, 35.53], [-4.36, -3.08, 34.0], [-3.1, -5.28, 32.88], [-1.82, -3.05, 32.22], [-4.34, -3.09, 31.38], [-3.19, -5.43, 30.28], [-4.35, -7.52, 44.42], [-10.74, -9.76, 43.34], [-9.48, -7.52, 42.65], [-4.37, -7.52, 41.8], [-10.77, -9.76, 40.76], [-4.35, -7.52, 39.23], [-10.75, -9.76, 38.11], [-9.48, -7.52, 37.38], [-4.36, -7.52, 36.65], [-10.76, -9.76, 35.53], [-4.36, -7.5, 34.08], [-10.69, -9.83, 32.92], [-9.5, -7.6, 32.19], [-4.4, -7.35, 31.6], [-10.37, -10.22, 30.21], [-8.19, -5.28, 44.42], [-6.91, -7.52, 43.34], [-5.64, -5.28, 42.65], [-8.2, -5.28, 41.8], [-6.93, -7.52, 40.76], [-8.19, -5.28, 39.23], [-6.91, -7.52, 38.11], [-5.64, -5.28, 37.38], [-8.2, -5.28, 36.65], [-6.92, -7.52, 35.53], [-8.22, -5.29, 33.99], [-6.92, -7.51, 32.86], [-5.76, -5.23, 32.16], [-8.29, -5.36, 31.39], [-7.07, -7.87, 30.2], [-8.19, -9.76, 44.42], [-3.07, -0.79, 43.34], [-5.64, -9.77, 42.65], [-8.2, -9.77, 41.8], [-3.09, -0.79, 40.76], [-8.19, -9.77, 39.23], [-3.07, -0.79, 38.11], [-5.64, -9.77, 37.38], [-8.2, -9.77, 36.65], [-3.08, -0.79, 35.53], [-8.15, -9.75, 34.04], [-3.02, -0.78, 32.91], [-5.5, -9.69, 32.16], [-8.12, -9.87, 31.5], [-2.83, -0.62, 30.37]], "relaxed_positions_A": [[-6.73, -9.14, 6.78], [-4.81, -10.79, 7.47], [-4.81, -6.27, 7.52], [-6.72, -1.45, 8.6], [-6.73, -7.39, 8.71], [-4.8, -3.62, 9.46], [-4.8, -9.91, 9.74], [-6.72, -4.97, 10.5], [-6.73, -0.42, 10.84], [-4.8, -2.2, 11.51], [-6.72, -7.75, 12.51], [-4.8, -6.0, 13.17], [-4.8, -10.54, 13.44], [-6.72, -4.24, 14.29], [-6.72, -9.27, 14.53], [-4.8, -1.95, 15.19], [-4.8, -6.98, 15.43], [-6.72, -0.68, 16.28], [-6.72, -5.22, 16.55], [-4.8, -3.47, 17.21], [-6.72, -9.08, 18.24], [-4.8, -10.83, 18.89], [-4.8, -6.29, 19.16], [-6.72, -1.37, 20.01], [-6.72, -7.56, 20.25], [-4.8, -3.66, 20.91], [-4.8, -9.85, 21.15], [-6.72, -4.93, 22.0], [-6.72, -0.39, 22.27], [-4.8, -2.14, 22.93], [-6.81, -7.87, 23.84], [-4.78, -5.37, 24.74], [-4.77, -10.66, 25.01], [-6.62, -4.0, 25.82], [-6.81, -9.08, 26.02], [-4.7, -2.46, 26.84], [-4.92, -7.02, 26.62], [-6.81, -0.83, 28.08], [-6.79, -5.88, 28.11], [-4.81, -3.56, 29.31], [-10.57, -9.14, 6.78], [-8.65, -10.79, 7.47], [-8.65, -6.27, 7.52], [-2.88, -1.45, 8.6], [-2.89, -7.39, 8.71], [-8.64, -3.62, 9.46], [-8.64, -9.91, 9.74], [-2.88, -4.97, 10.5], [-2.89, -0.42, 10.84], [-0.97, -2.2, 11.51], [-2.88, -7.75, 12.51], [-8.64, -6.0, 13.17], [-8.64, -10.54, 13.44], [-2.88, -4.24, 14.29], [-10.56, -9.27, 14.53], [-0.96, -1.95, 15.19], [-8.64, -6.98, 15.43], [-2.88, -0.68, 16.28], [-2.88, -5.22, 16.55], [-8.64, -3.47, 17.21], [-10.56, -9.08, 18.24], [-8.64, -10.83, 18.89], [-8.64, -6.29, 19.16], [-2.88, -1.37, 20.01], [-2.88, -7.56, 20.25], [-8.64, -3.66, 20.91], [-8.64, -9.85, 21.15], [-2.88, -4.93, 22.0], [-2.88, -0.39, 22.27], [-0.96, -2.14, 22.93], [-2.89, -7.78, 23.97], [-8.62, -6.26, 24.44], [-8.67, -10.67, 25.1], [-3.0, -4.12, 25.98], [-10.5, -9.27, 25.97], [-0.94, -1.49, 26.59], [-8.63, -7.09, 26.83], [-2.87, -0.64, 27.93], [-4.12, -8.05, 29.28], [-8.66, -4.49, 29.44], [-0.51, -0.79, 44.51], [-6.9, -3.04, 43.43], [-5.63, -0.8, 42.75], [-0.52, -0.8, 41.9], [-6.92, -3.04, 40.85], [-0.51, -0.79, 39.32], [-6.91, -3.04, 38.21], [-5.63, -0.79, 37.47], [-0.52, -0.79, 36.74], [-6.92, -3.04, 35.62], [-0.5, -0.81, 34.18], [-6.91, -3.0, 32.94], [-5.56, -0.82, 32.42], [-0.49, -0.78, 31.7], [-7.08, -2.56, 30.25], [-4.35, -3.04, 44.51], [-3.06, -5.28, 43.43], [-1.8, -3.04, 42.75], [-4.36, -3.04, 41.9], [-3.08, -5.28, 40.85], [-4.35, -3.04, 39.32], [-3.07, -5.28, 38.21], [-1.79, -3.04, 37.47], [-4.36, -3.04, 36.74], [-3.08, -5.28, 35.62], [-4.36, -3.1, 34.08], [-3.12, -5.28, 32.93], [-1.8, -3.06, 32.3], [-4.33, -2.98, 31.44], [-3.2, -5.47, 30.32], [-4.35, -7.52, 44.51], [-10.74, -9.77, 43.43], [-9.47, -7.53, 42.75], [-4.36, -7.53, 41.9], [-10.76, -9.77, 40.85], [-4.35, -7.53, 39.32], [-10.75, -9.77, 38.21], [-9.47, -7.53, 37.47], [-4.36, -7.53, 36.74], [-10.76, -9.77, 35.62], [-4.35, -7.51, 34.16], [-10.7, -9.81, 33.0], [-9.51, -7.62, 32.22], [-4.43, -7.38, 31.7], [-10.4, -10.24, 30.3], [-8.19, -5.28, 44.51], [-6.9, -7.53, 43.43], [-5.63, -5.28, 42.75], [-8.2, -5.28, 41.9], [-6.92, -7.53, 40.85], [-8.19, -5.28, 39.32], [-6.91, -7.53, 38.21], [-5.63, -5.28, 37.47], [-8.19, -5.28, 36.74], [-6.92, -7.53, 35.62], [-8.22, -5.3, 34.09], [-6.94, -7.51, 32.92], [-5.75, -5.23, 32.19], [-8.3, -5.36, 31.51], [-7.02, -7.87, 30.26], [-8.19, -9.77, 44.51], [-3.06, -0.79, 43.43], [-5.63, -9.77, 42.75], [-8.2, -9.77, 41.9], [-3.08, -0.79, 40.85], [-8.19, -9.77, 39.32], [-3.07, -0.79, 38.21], [-5.63, -9.77, 37.47], [-8.19, -9.77, 36.74], [-3.08, -0.79, 35.62], [-8.15, -9.74, 34.12], [-3.0, -0.81, 32.99], [-5.52, -9.72, 32.24], [-8.11, -9.88, 31.57], [-2.89, -0.68, 30.44]], "largest_force_eV_per_A": 0.051}, "notes_on_the_results": {"warnings": ["The joined cell has rearranged, moving an atom of Sb in Sb₂S₃ by 3.3 Å, and another search could end elsewhere.", "The crystals have begun to react or mix, and the values include that. These atoms have lost at least half of their shortest bonds to their own crystal, and are bonded to the other: 1 Sb of Sb₂S₃ (from S to Ni) and 1 S of Sb₂S₃ (from Sb to Ni)."]}, "run_times": ["structure search with the learned potential PET-MAD and D3 (155 atoms): 370 s on 16 vCPUs (Intel Xeon).", "r²SCAN+rVV10 potentials and edges of a bulk crystal in our DFT code (20 atoms): 6 s on 16 vCPUs (AMD EPYC).", "HSE06 band edges of a bulk crystal in our DFT code (20 atoms): 18 s on 16 vCPUs (AMD EPYC).", "r²SCAN+rVV10 relaxation of a slab in our DFT code, 3 runs (75 to 155 atoms): 65 to 1,032 s each on 16 vCPUs (AMD EPYC, Intel Xeon).", "r²SCAN+rVV10 single point of a slab in our DFT code (155 atoms): 834 s on 60 vCPUs (Intel Xeon).", "r²SCAN+rVV10 single point of a slab in our DFT code, 2 runs (75 to 80 atoms): 109 to 137 s each on 16 vCPUs (AMD EPYC)."]}